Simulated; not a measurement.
{"formula": "Zr2PdAl3", "space_group": "R-3m", "property": "Bader charges", "method": {"name": "r²SCAN, with Bader's analysis of the density", "program": "our DFT code", "known_error": "In our tests on over 100 crystals, our DFT code's and VASP's mean charges of an element differed by 0.01 e in the median, and by about 0.3 e at most, in perchlorates, where our DFT code's match a calculation with all the electrons."}, "notes": ["A Bader charge is not an oxidation state: in a salt it's usually smaller, and in an alloy it also counts how the atoms share the space.", "Our own script averages the atoms' charges, and gives any maximum of the density on a bond between two like atoms of a non-metal or metalloid to those atoms.", "Electrons between the atoms, as in an electride, count as an atom's unless the density has a maximum there.", "The remaining notes are on the crystal's structure and ground state.", "r²SCAN can give a metal moments that are too large, or that the real one lacks, and can choose the wrong order."], "structure": {"cell": {"a": 5.361, "c": 12.569}, "sites": [["Zr", "6c", 0, 0, 0.3775], ["Pd", "3a", 0, 0, 0], ["Al", "9d", 0.5, 0, 0.5]], "relaxed_in": "r²SCAN", "starting_structure": "a guess, made by putting other elements into another crystal's structure, and relaxing or resizing it with learned potentials"}, "values": {"mean_charges_e": {"Zr": 1.13, "Pd": -2.64, "Al": 0.13}, "mean_basin_volumes_Å3": {"Zr": 16.7, "Pd": 26.4, "Al": 14.8}}, "ground_state": {"method": "r²SCAN", "program": "our DFT code", "energy_above_hull_meV_per_atom": 0, "magnetic_order": "ferromagnetic"}, "run_times": {"this_property": ["Our DFT code, r²SCAN single point with Bader charges (6 atoms, 1,024 k-points, spin-polarised): 38 s on 4 vCPUs (AMD EPYC)."]}}